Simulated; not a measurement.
{"material": "P6₃mc InN(11-20) on Pmc2₁ InGaN₂(100) [wurtzite (11-20)]", "family": "junctions of semiconductors and insulators", "design": {"substrate": "InGaN2", "film": "InN", "fit": 1}, "method": "One abrupt interface between two stoichiometric slabs in vacuum, at 0 K, with the film strained to the substrate. Indices are on the axes of each space group's standard setting. Each crystal was relaxed beforehand in r²SCAN+rVV10 in VASP. The learned potential PET-MAD ranked its faces and endings, and with D3 chose the arrangement, and but for magnetic metals and some other magnets set the film's thinning and inner displacements and each slab's far face, which DFT holds as they are. r²SCAN+rVV10 in our DFT code (PAW, 480 eV, dipole correction) relaxed up to 6 Å on each side of the interface, and the same atoms of each slab alone, for up to three pairs of endings. The values are those of the pair with the highest work of separation less the cost of its two cuts, which is the potential's less what the bare slabs gain in DFT. Band edges are those of the unstrained bulk crystals in HSE06, plus any spin–orbit shift from r²SCAN in VASP, lined up by the atoms' potentials in each slab's middle, and followed to the interface along any field there.", "check_against_measurements": {"summary": "The valence offsets were compared with published measurements on 103 pairs, whatever face was measured, and the conduction offsets on 40, many of them derived from measured gaps. They were 0.91 and 0.93 eV off (root mean square). Half of the valence offsets were within 0.38 eV, but 19 missed by over 1 eV, and the worst by 3.9 eV. Sorted afterwards, those with a face that is said to be made neutral by a partly filled plane, or with a warning of a field, did no better than predicting no change, and those with a gap of over 6 eV were about 1.2 eV off. The work and the dipole are unchecked. About a fifth of the library was added after this comparison: most of its magnets, ordered alloys and semimetals, every crystal of over 24 atoms, and those with Pr, Nd or a noble gas.", "properties": {"valence offset": {"bar": "missed, with a mean error in a change of 0.92 eV, against a bar of 0.35 and 1.76 for predicting no change", "least_change_taken_as_resolved": "0.95 eV"}, "conduction offset": {"bar": "missed, with a mean error in a change of 0.70 eV, against a bar of 0.35 and 1.42 for predicting no change", "least_change_taken_as_resolved": "0.95 eV"}}}, "warnings": ["Under this face, InGaN₂'s ordered cell has planes with unlike shares of In and Ga, where a random alloy's are alike. So its bare levels and the values belong to this ordering and ending, and needn't be the alloy's.", "InGaN₂ is a small ordered cell, which stands for a crystal whose mixed atoms are usually disordered. Its gap and band edges may differ from a random one's by a few tenths of an eV.", "Nothing tests how far the two crystals would react in time, or whether this interface could be grown. Other faces, endings or oxygen contents can give very different values."], "caution": "Some of these results are doubtful; see the notes after them.", "substrate": {"formula": "InGaN2", "space_group": "Pmc2_1", "lattice_lengths_A": [3.341, 5.848, 5.45], "face": "(100)", "cells_in_the_ending": 1, "outer_planes_before_relaxing": "Ga₂N₂, In₂N₂ at 1.7 Å", "on_the_relaxed_bare_face": "each element's outermost atom lies at a depth of 0.0 Å for N, 0.3 Å for Ga and 1.6 Å for In", "hse06_gap_eV": 1.59, "r2scan_rvv10_gap_without_spin_orbit_coupling_eV": 0.82, "spin_orbit_coupling_included": true, "bare_ionisation_energy_eV": 6.71, "bare_electron_affinity_eV": 5.12}, "film": {"formula": "InN", "space_group": "P6_3mc", "lattice_lengths_A": [3.54, 3.54, 5.723], "face": "(11-20)", "cells_in_the_ending": 1, "outer_planes_before_relaxing": "In₂N₂, In₂N₂ at 1.8 Å", "on_the_relaxed_bare_face": "each element's outermost atom lies at a depth of 0.0 Å for N and 0.2 Å for In", "note": "The lattice lengths are the unstrained crystal's, and the bare levels the strained film's.", "hse06_gap_eV": 0.68, "r2scan_rvv10_gap_without_spin_orbit_coupling_eV": 0.04, "spin_orbit_coupling_included": true, "bare_ionisation_energy_eV": 5.78, "bare_electron_affinity_eV": 5.1}, "fit": "1 cell of InN(11-20) on 1 of InGaN₂(100), with [0001] along [001], in 31.9 Å² and 108 atoms; the film is strained by −4.6% and −4.8% in the plane and +5.0% along its normal", "values": {"valence_offset_eV": 0.07, "conduction_offset_eV": -0.84, "work_of_separation_J_per_m2": 3.76, "shortest_distance_across_A": 1.95, "interface_dipole_eV": -0.86, "alignment": "between types I and II, as the two valence edges are nearly level"}, "standard_errors": {"work_of_separation_J_per_m2": 0.03, "valence_offset_eV": 0.01, "conduction_offset_eV": 0.01, "interface_dipole_eV": 0.6, "shortest_distance_across_A": 0.09}, "definitions": {"valence_offset_eV": "The film's valence edge less the substrate's.", "conduction_offset_eV": "The film's conduction edge less the substrate's.", "work_of_separation_J_per_m2": "The energy to part the interface into two relaxed slabs, with the film still strained.", "shortest_distance_across_A": "The shortest distance between an atom of the substrate and one of the film.", "interface_dipole_eV": "How far joining raises the film's levels against the substrate's, from where a common vacuum level puts them.", "standard_errors": "Rough allowances for tied endings, a field in a slab, charge in r²SCAN's bands or a semimetal's gap on the k-mesh. They aren't statistical, and leave out the method's own error."}, "search": ["the learned potential PET-MAD, with D3's dispersion, relaxed 32 placings of 2 pairs of endings, and has a work of separation of 3.63 J/m² for this one", "InGaN₂ ends, before relaxing and in one cell of its face, in Ga₂N₂, In₂N₂ at 1.7 Å", "InN ends, before relaxing and in one cell of its face, in In₂N₂, In₂N₂ at 1.8 Å", "InGaN₂'s indices are on its ordered cell's axes, and its (100) is the (11-20) face of its parent wurtzite"], "other_endings": ["in the same DFT with InGaN₂ ending in In₂N₂, Ga₂N₂ at 1.7 Å, which ranks 0.04 J/m² behind: valence offset +0.08 eV, conduction offset −0.83 eV, dipole +0.33 eV and work of separation 3.71 J/m², with a bare ionisation energy of 5.53 eV for InGaN₂ and N–In nearest across (its joined cell's furthest atom, of N, moved 0.10 Å)", "another pair of endings ties with the first, in this ranking or in the potential's alone, so its values could have come first"], "bonding": "shortest distance across 1.95 Å (N–Ga, the film's atom first); contacts within 1.17 times their covalent radii and 0.7 Å of both atoms' shortest: N–Ga 6.3 per nm² at 1.95 Å, In–N 6.3 per nm² at 2.13 Å", "structure": {"cell_A": [[5.45, 0.0, 0.0], [0.0, 5.848, 0.0], [0.0, 0.0, 60.48]], "symbols": "In In N N Ga Ga N N In In N N Ga Ga N N In In N N Ga Ga N N In In N N Ga Ga N N In In N N Ga Ga N N In In N N Ga Ga N N In In N N Ga Ga N N In In N N In In N N In In N N In In N N In In N N In In N N In In N N In In N N In In N N In In N N In In N N In In N N In In N N", "substrate_atoms": 56, "positions_from_the_learned_potential_A": [[0.11, 4.96, 7.51], [2.84, 0.89, 7.51], [2.16, 4.76, 7.4], [4.89, 1.09, 7.4], [2.73, 3.87, 9.02], [0.0, 1.98, 9.02], [4.67, 3.75, 9.01], [1.95, 2.1, 9.01], [0.0, 4.83, 10.72], [2.73, 1.01, 10.72], [2.18, 4.77, 10.72], [4.9, 1.08, 10.72], [2.73, 3.86, 12.38], [0.01, 1.99, 12.38], [4.68, 3.76, 12.38], [1.95, 2.09, 12.38], [0.0, 4.84, 14.05], [2.73, 1.01, 14.05], [2.17, 4.77, 14.05], [4.9, 1.08, 14.05], [2.73, 3.86, 15.72], [0.01, 1.99, 15.72], [4.68, 3.76, 15.72], [1.95, 2.09, 15.72], [0.0, 4.84, 17.39], [2.73, 1.01, 17.39], [2.17, 4.77, 17.39], [4.9, 1.08, 17.39], [2.73, 3.86, 19.06], [0.01, 1.99, 19.06], [4.68, 3.76, 19.06], [1.95, 2.09, 19.06], [0.0, 4.84, 20.73], [2.73, 1.01, 20.73], [2.17, 4.77, 20.73], [4.9, 1.08, 20.73], [2.73, 3.86, 22.4], [0.01, 1.99, 22.4], [4.68, 3.76, 22.4], [1.95, 2.09, 22.4], [0.0, 4.84, 24.08], [2.73, 1.01, 24.08], [2.17, 4.77, 24.08], [4.9, 1.08, 24.08], [2.73, 3.86, 25.74], [0.0, 1.99, 25.74], [4.67, 3.76, 25.74], [1.95, 2.09, 25.74], [5.45, 4.84, 27.42], [2.72, 1.01, 27.42], [2.17, 4.77, 27.39], [4.89, 1.07, 27.39], [2.72, 3.87, 29.05], [5.45, 1.98, 29.05], [4.67, 3.75, 29.09], [1.94, 2.09, 29.09], [0.12, 4.99, 52.84], [2.85, 0.84, 52.84], [2.16, 4.73, 53.08], [4.88, 1.1, 53.07], [5.43, 1.92, 51.17], [2.71, 3.92, 51.17], [2.12, 1.88, 51.13], [4.84, 3.96, 51.13], [5.44, 4.84, 49.27], [2.72, 1.0, 49.27], [2.13, 4.8, 49.29], [4.86, 1.04, 49.29], [5.44, 1.91, 47.43], [2.71, 3.93, 47.43], [2.12, 1.89, 47.43], [4.85, 3.95, 47.43], [5.44, 4.83, 45.57], [2.71, 1.01, 45.57], [2.12, 4.81, 45.57], [4.85, 1.03, 45.57], [5.44, 1.91, 43.71], [2.71, 3.93, 43.71], [2.12, 1.89, 43.71], [4.85, 3.95, 43.71], [5.44, 4.83, 41.86], [2.71, 1.01, 41.86], [2.12, 4.81, 41.85], [4.85, 1.03, 41.86], [5.44, 1.91, 40.0], [2.71, 3.93, 40.0], [2.12, 1.89, 40.0], [4.85, 3.95, 40.0], [5.44, 4.83, 38.14], [2.71, 1.01, 38.14], [2.12, 4.81, 38.14], [4.85, 1.03, 38.14], [5.44, 1.91, 36.28], [2.71, 3.93, 36.28], [2.12, 1.89, 36.28], [4.85, 3.95, 36.28], [5.44, 4.84, 34.44], [2.72, 1.0, 34.44], [2.13, 4.81, 34.42], [4.85, 1.03, 34.42], [5.44, 1.91, 32.56], [2.71, 3.93, 32.56], [2.12, 1.88, 32.6], [4.85, 3.96, 32.6], [5.44, 4.84, 30.75], [2.72, 1.01, 30.75], [2.14, 4.8, 30.66], [4.87, 1.05, 30.66]], "relaxed_positions_A": [[0.11, 4.96, 7.51], [2.84, 0.89, 7.51], [2.16, 4.76, 7.4], [4.89, 1.09, 7.4], [2.73, 3.87, 9.02], [0.0, 1.98, 9.02], [4.67, 3.75, 9.01], [1.95, 2.1, 9.01], [0.0, 4.83, 10.72], [2.73, 1.01, 10.72], [2.18, 4.77, 10.72], [4.9, 1.08, 10.72], [2.73, 3.86, 12.38], [0.01, 1.99, 12.38], [4.68, 3.76, 12.38], [1.95, 2.09, 12.38], [0.0, 4.84, 14.05], [2.73, 1.01, 14.05], [2.17, 4.77, 14.05], [4.9, 1.08, 14.05], [2.73, 3.86, 15.72], [0.01, 1.99, 15.72], [4.68, 3.76, 15.72], [1.95, 2.09, 15.72], [0.0, 4.84, 17.39], [2.73, 1.01, 17.39], [2.17, 4.77, 17.39], [4.9, 1.08, 17.39], [2.73, 3.86, 19.06], [0.01, 1.99, 19.06], [4.68, 3.76, 19.06], [1.95, 2.09, 19.06], [0.0, 4.84, 20.73], [2.73, 1.01, 20.73], [2.17, 4.77, 20.73], [4.9, 1.08, 20.73], [2.73, 3.86, 22.4], [0.01, 1.99, 22.4], [4.68, 3.76, 22.4], [1.95, 2.09, 22.4], [0.0, 4.84, 24.08], [2.73, 1.01, 24.08], [2.17, 4.77, 24.08], [4.9, 1.08, 24.08], [2.73, 3.86, 25.73], [0.01, 1.99, 25.73], [4.67, 3.76, 25.75], [1.95, 2.09, 25.75], [5.45, 4.83, 27.42], [2.72, 1.01, 27.42], [2.17, 4.77, 27.39], [4.89, 1.07, 27.39], [2.73, 3.86, 29.05], [5.45, 1.98, 29.05], [4.67, 3.75, 29.09], [1.94, 2.09, 29.09], [0.12, 4.99, 52.85], [2.85, 0.84, 52.85], [2.16, 4.73, 53.09], [4.88, 1.1, 53.08], [5.43, 1.92, 51.18], [2.71, 3.92, 51.18], [2.12, 1.88, 51.14], [4.84, 3.96, 51.14], [5.44, 4.84, 49.28], [2.72, 1.0, 49.28], [2.13, 4.8, 49.31], [4.86, 1.04, 49.31], [5.44, 1.91, 47.44], [2.71, 3.93, 47.44], [2.12, 1.89, 47.44], [4.85, 3.96, 47.44], [5.44, 4.83, 45.58], [2.71, 1.01, 45.58], [2.12, 4.81, 45.58], [4.85, 1.03, 45.58], [5.44, 1.91, 43.73], [2.71, 3.93, 43.72], [2.12, 1.89, 43.72], [4.85, 3.96, 43.73], [5.44, 4.83, 41.87], [2.71, 1.01, 41.87], [2.12, 4.81, 41.87], [4.85, 1.03, 41.87], [5.44, 1.91, 40.01], [2.71, 3.93, 40.01], [2.12, 1.89, 40.01], [4.85, 3.96, 40.01], [5.44, 4.83, 38.15], [2.71, 1.01, 38.15], [2.12, 4.81, 38.15], [4.85, 1.03, 38.15], [5.44, 1.91, 36.29], [2.71, 3.93, 36.29], [2.12, 1.89, 36.29], [4.85, 3.96, 36.29], [5.44, 4.84, 34.45], [2.72, 1.01, 34.44], [2.13, 4.8, 34.43], [4.86, 1.04, 34.43], [5.44, 1.91, 32.56], [2.71, 3.93, 32.56], [2.13, 1.88, 32.6], [4.85, 3.96, 32.6], [5.44, 4.84, 30.75], [2.72, 1.01, 30.75], [2.14, 4.8, 30.66], [4.87, 1.05, 30.66]], "largest_force_eV_per_A": 0.017}, "notes_on_the_results": {"warnings": ["r²SCAN all but closes InN's gap, so its edges are less sure."]}, "run_times": ["structure search with the learned potential PET-MAD and D3 (108 atoms): 258 s on 16 vCPUs (AMD EPYC).", "r²SCAN+rVV10 potentials and edges of a bulk crystal in our DFT code, 2 runs (4 to 8 atoms): 4 s each on 16 vCPUs (AMD EPYC).", "HSE06 band edges of a bulk crystal in our DFT code, 2 runs (4 to 8 atoms): 6 to 22 s each on 16 vCPUs (AMD EPYC).", "r²SCAN+rVV10 relaxation of a slab in our DFT code, 5 runs (52 to 108 atoms): 53 to 264 s each on 16 vCPUs (AMD EPYC, Intel Xeon).", "r²SCAN+rVV10 single point of a slab in our DFT code, 5 runs (52 to 108 atoms): 22 to 105 s each on 16 vCPUs (AMD EPYC)."]}